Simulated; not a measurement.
{"property": "cleavage with guests", "host": "Ir", "host_structure": "fcc", "plane": "(1 1 1)", "guest": "Cr on Ir sites", "coverage": "3.91 per nm², which is 1 in 4 of the plane's own cells", "series": ["The cleavage of fcc Ir on (1 1 1), with guests on Ir sites, 1 in 4 cells", "The cleavage of fcc Ir on (1 1 1), with Cr on Ir sites"], "definition": "The guests lie in an ordered sheet at the cut. The work of separation is the energy to part the crystal at a cut, per unit area, and so is the sum of the two new faces' energies. The rigid one moves the two sides apart with no atom relaxed, and the traction is its slope with the opening. The relaxed work's change for each guest is the guest's energy on the new face less that in the crystal, which is the segregation energy in Rice and Wang's theory of embrittlement. A negative one weakens the crystal. The number of guests is fixed, as in a fast fracture, and every cell is neutral. The relaxed work takes them from their lowest form in the crystal to their lowest on a face, and the rigid one parts the crystal as it has relaxed around them. The rigid values are those of one cut. The cut one layer further along, or one that leaves the guests on the other half, can be weaker. Other defects of the same atoms in the crystal, such as an interstitial guest beside a vacancy, weren't searched, and may be lower. The z axis is the plane's normal, so a slab's upper face is (1 1 1).", "method": "r²SCAN in VASP 6.6.1 (a patched build), on 28 sites that are 15.5 Å thick, in a cell of 5.44 × 5.44 Å at 60°, with about 12.5 Å of vacuum once they're apart. The learned potential PET-MAD ranked the plane's cuts, of which r²SCAN's lowest was taken, and searched the clean faces for a reconstruction in this cell. It then relaxed the guest from the faces' outermost Ir sites, and from each sort of Ir site in the crystal, in 22 relaxations. r²SCAN relaxed the lowest forms, and every value and structure here is DFT's. In the crystal the plane's lattice and the cell's lean were held, and its height relaxed on the coarser mesh, so the traction at no opening isn't quite zero. The guest started from 10.5 and 3.5 μB, which VASP spreads over all its valence electrons, so that its d shell gets under half. In the guest's relaxations, the host's own atoms were given moments only on a face whose clean form has some. Proposed forms in which a layer peels off, or a whole dense plane of a clean face slides onto other sites, were left out, since in a metastable crystal they begin another phase. The slab's middle, with 4 of its atoms, was held as in the crystal. The rest was relaxed on 25 k-points, and the energy is on 75 k-points, with Methfessel–Paxton smearing of 0.16 eV and, where its faces differ, a dipole correction. A relaxation had that only if the slab has a gap and its two vacuum levels differ by over 1 eV. The closed cell has the same points in the plane, and its cut was opened by lengthening its third vector, with fewer points along that as it opens, which can move the curve's tail by up to 3% of the work. All values are from plane waves to 600 eV and the PAW datasets Ir_sv_GW and Cr_sv_GW. Stresses were corrected for the basis's Pulay stress. Moments, parallel on each face, were tried on any d elements among the atoms that lose bonds. A magnetic state is given if it's over 4 meV lower, so where moments are just setting in, a traction can be too high by a few per cent of the peak. PBEsol, RPBE and r²SCAN+rVV10 repeated the key energies, and the traction at r²SCAN's peak, as single points on its structures, strained to their own lattices, but for r²SCAN+rVV10, which is on r²SCAN's. The other functionals had the starting moments of r²SCAN's magnetic states, and tried no others. Bader's charges are from critic2. Neighbours are listed out to 3.32 Å, or to 1.22 times the nearest one's distance if that is more, and gaps are those on the k-mesh. There is no spin–orbit coupling, zero-point motion or temperature.", "known_errors": "On the cases calculated so far, the main method missed its check against published measurements, most of them taken from abstracts or at second hand: against solutes' measured enthalpies of segregation to elements' surfaces, the sign was right in 63 of 69. The size was off by 85% (0.33 eV) at the median of 30, and typically 1.7 times the measured one, and the order was right in 87% of the pairs whose measurements differ by over 30%. In a few tests, a finer k-mesh, a thicker slab or single points in a second code, our DFT code, moved a guest's change in the relaxed work by about 0.01 eV, or under 1% of its cell's work. A harder search of 9 random cases moved none by over 0.01 eV. Those forms are included, but a face, or a guest on a site, may have a lower one too. The changes in the rigid work and the traction depend far more on the guest's form, and on how it lies to the cut: with N in AlN, two equally low forms give the first as 0.0 and −1.0 eV. ", "doubts": ["Some of these results are doubtful; see the notes after them."], "change_in_the_relaxed_work_eV_per_guest": {"r2SCAN": 0.28, "PBEsol": 0.51, "RPBE": 0.42, "r2SCAN+rVV10": 0.23}, "agreement_on_that_change": "The methods agree on the sign. They span 0.28 eV, or 78% of their mean size.", "change_in_the_relaxed_work_percent": {"r2SCAN": 3.5, "PBEsol": 6.1, "RPBE": 6.1, "r2SCAN+rVV10": 2.4}, "change_in_the_rigid_work_eV_per_guest": {"r2SCAN": 0.33, "PBEsol": 0.54, "RPBE": 0.45, "r2SCAN+rVV10": 0.29}, "change_in_the_peak_traction_percent": {"r2SCAN": -0.2, "PBEsol": 2.0, "RPBE": 1.2, "r2SCAN+rVV10": -0.4}, "agreement_on_the_traction's_change": "A method is within 1.5 percentage points of zero, so the sign is unsure. The methods span 2.4 percentage points, or 253% of their mean size.", "relaxed_work_of_separation_J_per_m2": {"with_guests": {"r2SCAN": 5.22, "PBEsol": 5.65, "RPBE": 4.41, "r2SCAN+rVV10": 6.04}, "clean": {"r2SCAN": 5.04, "PBEsol": 5.33, "RPBE": 4.15, "r2SCAN+rVV10": 5.9}}, "peak_traction_GPa": {"with_guests": {"r2SCAN": 42.4, "PBEsol": 45.6, "RPBE": 37.7, "r2SCAN+rVV10": 44.9}, "clean": {"r2SCAN": 42.5, "PBEsol": 44.7, "RPBE": 37.3, "r2SCAN+rVV10": 45.1}}, "cut": {"bonds_broken_in_the_cell": "12 Ir–Ir of 2.72 Å", "outermost_atoms": "4 Ir on both faces", "gap_between_its_atomic_planes_ang": 2.22}, "perfect_crystal_r2SCAN": {"space_group": "Fm-3m (225)", "conventional_cell_to_which_the_indices_refer": {"a_ang": 3.843}, "atoms": [{"element": "Ir", "neighbours_ang": "12 Ir at 2.718", "bader_charge_e": 0.0}]}, "guest_in_the_crystal_r2SCAN": {"distance_from_the_cut's_middle_ang": 1.1, "neighbours_ang": "6 Ir at 2.700, 6 Ir at 2.718", "bader_charge_e": 1.14, "moment_muB": 2.38, "expansion_along_the_normal_on_the_coarser_mesh_ang": 0.01, "that_on_the_finer_mesh_estimated_from_its_remaining_stress_ang": -0.03, "starts_on_the_coarser_mesh": [{"start": "one of the search's, from 10.5 μB on the guest", "ended": "as the one given"}, {"start": "one of the search's, from 3.5 μB on the guest", "energy_eV": 0.0}], "structure": {"cell_ang": [[5.435, 0.0, 0.0], [2.718, 4.707, 0.0], [-2.718, -1.569, 15.538]], "atoms_ang": ["Ir 1.359 0.785 1.091", "Ir 2.718 1.569 3.320", "Ir 4.077 2.354 5.549", "Ir 5.435 3.138 7.772", "Ir 6.794 3.923 9.972", "Ir 8.157 4.709 12.229", "Ir 2.721 3.136 1.090", "Ir 4.077 3.922 3.320", "Ir 5.435 4.708 5.546", "Ir 6.794 5.493 7.772", "Ir 8.154 6.276 9.999", "Ir 9.512 7.057 12.229", "Ir 10.871 7.845 14.428", "Ir 4.077 0.789 1.090", "Ir 5.435 1.569 3.320", "Ir 6.794 2.353 5.546", "Ir 8.154 3.138 7.772", "Ir 9.512 3.923 9.999", "Ir 10.867 4.709 12.229", "Ir 12.230 5.492 14.428", "Ir 5.432 3.136 1.090", "Ir 6.794 3.923 3.346", "Ir 8.154 4.708 5.546", "Ir 9.512 5.492 7.770", "Ir 10.871 6.276 9.999", "Ir 12.230 7.061 12.228", "Ir 13.589 7.845 14.428", "Cr 9.512 5.492 14.428"]}}, "guest_on_a_face_r2SCAN": {"face": "upper", "height_over_the_host's_outermost_atom_ang": 0.09, "neighbours_ang": "6 Ir at 2.719, 3 Ir at 2.733", "bader_charge_e": 1.06, "moment_muB": 2.9, "work_function_eV": {"upper_face": 5.31, "lower_face": 5.52}, "moment_muB_per_cell": 1.63, "starts_on_the_coarser_mesh": [{"start": "one of the search's, from 10.5 μB on the guest", "ended": "as the one given"}, {"start": "one of the search's, from 3.5 μB on the guest", "energy_eV": 0.0}], "structure": {"cell_ang": [[5.435, 0.0, 0.0], [2.718, 4.707, 0.0], [0.0, 0.0, 25.8]], "atoms_ang": ["Ir 1.359 0.784 6.303", "Ir 2.719 1.569 8.463", "Ir 4.077 2.353 10.680", "Ir 5.436 3.137 12.907", "Ir 6.795 3.922 15.111", "Ir 8.161 4.711 17.352", "Ir 2.719 3.137 6.304", "Ir 4.077 3.921 8.463", "Ir 5.435 4.707 10.676", "Ir 6.795 5.491 12.907", "Ir 8.155 6.275 15.137", "Ir 9.513 7.052 17.352", "Ir 10.883 7.838 19.501", "Ir 4.077 0.785 6.304", "Ir 5.435 1.569 8.463", "Ir 6.795 2.352 10.676", "Ir 8.154 3.137 12.907", "Ir 9.513 3.923 15.137", "Ir 10.864 4.711 17.352", "Ir 12.230 5.504 19.501", "Ir 5.435 3.137 6.304", "Ir 6.795 3.922 8.467", "Ir 8.154 4.707 10.676", "Ir 9.513 5.491 12.907", "Ir 10.870 6.275 15.137", "Ir 12.230 7.060 17.368", "Ir 13.578 7.838 19.501", "Cr 9.513 5.491 19.596"]}}, "clean_slab_r2SCAN": {"work_function_eV": 5.52, "largest_move_from_the_crystal's_sites_ang": 0.06}, "rigid_opening_with_guests_r2SCAN": {"columns": ["opening_ang", "energy_J_per_m2", "traction_GPa", "largest_moment_muB"], "rows": ["0 | 0.0 | 0.99 | 2.38", "0.25 | 0.553 | 36.3 | 2.6", "0.45 | 1.361 | 42.4 | 2.7", "0.65 | 2.189 | 39.5 | 2.77", "0.9 | 3.082 | 31.7 | 2.81", "1.4 | 4.264 | 16.4 | 2.86", "2.2 | 5.023 | 4.72 | 2.87", "apart | 5.327 | – | 2.87"]}, "rigid_opening_clean_r2SCAN": {"columns": ["opening_ang", "energy_J_per_m2", "traction_GPa"], "rows": ["0 | 0.0 | 0.13", "0.25 | 0.559 | 36.9", "0.45 | 1.374 | 42.5", "0.65 | 2.193 | 38.8", "0.9 | 3.059 | 30.3", "1.4 | 4.162 | 15.0", "2.2 | 4.844 | 4.21", "apart | 5.117 | –"]}, "notes_on_the_results": {"doubts": ["r²SCAN gave the host's atoms at the faces moments of up to 0.44 μB, though the crystal isn't a magnet. It tends to overstate metals' magnetism."]}, "run_times": ["r²SCAN relaxation of the crystal, in VASP (1 atoms): 229 s on 16 vCPUs (AMD EPYC).", "a search of cuts and their faces on the learned potential PET-MAD (7 atoms): 72 s on 16 vCPUs (Intel Xeon).", "r²SCAN relaxation of a slab, in VASP (7 atoms): 129 s on 16 vCPUs (AMD EPYC).", "r²SCAN trial of moments, in VASP (7 atoms): 237 s on 16 vCPUs (Intel Xeon).", "r²SCAN relaxation of a slab, from a shake, in VASP (7 atoms): 463 s on 16 vCPUs (Intel Xeon).", "a search of faces in a wider cell on the learned potential PET-MAD (28 atoms): 228 s on 16 vCPUs (AMD EPYC).", "r²SCAN relaxation of a slab, in VASP, 3 runs (28 atoms): 318 to 2,361 s each on 32 vCPUs (AMD EPYC, Intel Xeon).", "r²SCAN trial of moments, in VASP (28 atoms): 802 s on 32 vCPUs (AMD EPYC).", "r²SCAN relaxation of a slab, from a shake, in VASP (28 atoms): 2,228 s on 32 vCPUs (AMD EPYC).", "a search of a guest's sites on the learned potential PET-MAD (28 atoms): 70 s on 16 vCPUs (AMD EPYC).", "r²SCAN single point of the closed cell, in VASP, 3 runs (28 atoms): 291 to 1,550 s each on 32 vCPUs (AMD EPYC).", "r²SCAN single point of a slab, in VASP, 4 runs (28 atoms): 867 to 11,727 s each on 32 vCPUs (AMD EPYC, Intel Xeon).", "r²SCAN single point of a partly opened cut, in VASP, 12 runs (28 atoms): 610 to 2,730 s each on 32 vCPUs (AMD EPYC, Intel Xeon).", "PBEsol relaxation of the crystal, in VASP (1 atoms): 30 s on 16 vCPUs (AMD EPYC).", "PBEsol single point of the closed cell, in VASP, 3 runs (28 atoms): 295 to 1,837 s each on 32 vCPUs (AMD EPYC).", "PBEsol single point of a slab, in VASP, 4 runs (28 atoms): 320 to 1,854 s each on 32 vCPUs (AMD EPYC, Intel Xeon).", "PBEsol single point of a partly opened cut, in VASP, 2 runs (28 atoms): 283 to 988 s each on 32 vCPUs (AMD EPYC, Intel Xeon).", "RPBE relaxation of the crystal, in VASP (1 atoms): 33 s on 16 vCPUs (AMD EPYC).", "RPBE single point of the closed cell, in VASP, 2 runs (28 atoms): 279 to 1,633 s each on 32 vCPUs (AMD EPYC).", "RPBE single point of a slab, in VASP, 4 runs (28 atoms): 313 to 2,011 s each on 32 vCPUs (AMD EPYC, Intel Xeon).", "RPBE single point of a partly opened cut, in VASP, 2 runs (28 atoms): 412 to 1,392 s each on 32 vCPUs (AMD EPYC).", "r²SCAN+rVV10 single point of the closed cell, in VASP, 2 runs (28 atoms): 389 to 1,776 s each on 32 vCPUs (AMD EPYC, Intel Xeon).", "r²SCAN+rVV10 single point of a slab, in VASP, 4 runs (28 atoms): 949 to 3,259 s each on 32 vCPUs (AMD EPYC, Intel Xeon).", "r²SCAN+rVV10 single point of a partly opened cut, in VASP, 2 runs (28 atoms): 936 to 2,016 s each on 32 vCPUs (Intel Xeon).", "r²SCAN relaxation of the crystal with its guest, in VASP, 2 runs (28 atoms): 1,972 to 2,876 s each on 32 vCPUs (AMD EPYC, Intel Xeon)."]}